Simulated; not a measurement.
{"series": "Single impacts of Ar on bare monoclinic HfO₂(-111), at 75° from the normal, aimed at point 2 of an evenly scattered sequence", "what_changes": "the impact's energy", "about": "These values are gathered from the members' own records, and the series may have further members that aren't given here. A pair of members is compared in the methods that have both. The methods disagree on it if two put it in opposite orders, each by more than any stated margin, and it's otherwise too close to tell if one is within that margin. Signs are counted likewise. A percentage is null where the mean size is within the margin. Agreement between methods doesn't show that they're right.", "quantities": [{"quantity": "the share of its energy that the projectile takes away, in %", "methods_and_checks": ["Each value is from one trajectory of a neutral atom into a slab at rest, by Born–Oppenheimer dynamics in VASP in the functional that is named. It hasn't been checked against measurements. The periodic cells are small, which can change what leaves and the damage. Such cells were tested against much larger ones with Ar, on a learned potential. Where either cell lost an atom off its top, both lost as many in about 70%. The counts of broken bonds differed by 28% of their mean. Bonds are judged by distance."], "members": [{"member": "25 eV", "note": "In r²SCAN: The Ar is reflected, and keeps 23.47 eV (93.9% of its energy). Nothing else leaves within 235 fs. No bond is left broken or new. Its own record lists a doubt.", "r²SCAN": 93.9}, {"member": "50 eV", "note": "In r²SCAN: The Ar is reflected, and keeps 47.40 eV (94.8% of its energy). Nothing else leaves within 197 fs. No bond is left broken or new. Its own record lists a doubt.", "r²SCAN": 94.8}]}, {"quantity": "the projectile's greatest depth beneath the host's highest atom, in Å", "methods_and_checks": ["Each value is from one trajectory of a neutral atom into a slab at rest, by Born–Oppenheimer dynamics in VASP in the functional that is named. It hasn't been checked against measurements."], "members": [{"member": "25 eV", "note": "Its own record lists a doubt.", "r²SCAN": -1.05}, {"member": "50 eV", "note": "Its own record lists a doubt.", "r²SCAN": -0.91}]}, {"quantity": "the greatest kinetic energy of any of the slab's atoms, in eV", "methods_and_checks": ["Each value is from one trajectory of a neutral atom into a slab at rest, by Born–Oppenheimer dynamics in VASP in the functional that is named. It hasn't been checked against measurements."], "members": [{"member": "25 eV", "note": "Its own record lists a doubt.", "r²SCAN": 0.38}, {"member": "50 eV", "note": "Its own record lists a doubt.", "r²SCAN": 0.7}]}, {"quantity": "the potential energy at the step with the greatest force on the projectile, in eV", "methods_and_checks": ["Single points in VASP on structures from one r²SCAN trajectory for each member, counted from the slab at rest and the projectile far away. All the methods share those structures, and what an impact leaves is partly chance, so their agreement doesn't make a jump between members a trend. No such energy has been checked against a measurement."], "members": [{"member": "25 eV", "note": "Its own record lists a doubt.", "r²SCAN": 3.52, "r²SCAN+rVV10": 3.35, "PBEsol": 3.28, "RPBE": 4.23}, {"member": "50 eV", "note": "Its own record lists a doubt.", "r²SCAN": 5.82, "r²SCAN+rVV10": 5.65, "PBEsol": 5.46, "RPBE": 6.53, "HSE06": 5.9}], "agreement": {"margin": 0.2, "all methods": {"on_each_member's_sign": {"agree": 2, "disagree": 0}, "on_each_pair's_order": {"agree": 1, "disagree": 0}}, "r²SCAN+rVV10 against r²SCAN": {"on_each_member's_sign": {"agree": 2, "disagree": 0}, "on_each_pair's_order": {"agree": 1, "disagree": 0}, "mean_difference": -0.17, "mean_absolute_difference_as_percent_of_the_mean_size": 3.6, "mean_absolute_difference_in_changes_between_members_as_percent_of_their_mean_size": 0.0}, "PBEsol against r²SCAN": {"on_each_member's_sign": {"agree": 2, "disagree": 0}, "on_each_pair's_order": {"agree": 1, "disagree": 0}, "mean_difference": -0.3, "mean_absolute_difference_as_percent_of_the_mean_size": 6.4, "mean_absolute_difference_in_changes_between_members_as_percent_of_their_mean_size": 5.2}, "RPBE against r²SCAN": {"on_each_member's_sign": {"agree": 2, "disagree": 0}, "on_each_pair's_order": {"agree": 1, "disagree": 0}, "mean_difference": 0.71, "mean_absolute_difference_as_percent_of_the_mean_size": 15.2, "mean_absolute_difference_in_changes_between_members_as_percent_of_their_mean_size": 0.0}}}]}